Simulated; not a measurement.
{"series": "Thermal ALD on Ru(10-15) from Ru(PhEt)(chd)", "what_changes": "the co-reactant", "about": "These values are gathered from the members' own records, and the series may have further members that aren't given here. A pair of members is compared in the methods that have both. The methods disagree on it if two put it in opposite orders, each by more than any stated margin, and it's otherwise too close to tell if one is within that margin. Signs are counted likewise. A percentage is null where the mean size is within the margin. Agreement between methods doesn't show that they're right.", "quantities": [{"quantity": "the lowest temperature at which the film grows, limited or not, in K", "methods_and_checks": ["Our own mean-field simulations of thermal ALD on one face of the film, every 25 °C from 50 to 650 °C, with rate constants from plane-wave DFT: rev-vdW-DF2's structures and vibrations, and each functional's single points. Doses are 10 Pa of the precursor for 2 s and 100 Pa of each co-reactant for 10 s. optB88-vdW is close kin to rev-vdW-DF2, and RPBE has no dispersion, which can give a molecule a false barrier to landing. The model has only the film's own surface and buries free carbon only where a quantity says so, so it can miss the decomposition that ends a real window. It assumes that by-products never return, so that an uphill cycle can run, that a dose of Si or B limits itself, and that just one layer of a compound film can react in a cycle, and mixes freely. It also assumes that H and a co-reactant's own species don't crowd the precursor's, though in DFT's layers they do. Many windows rest on that, so a note gives rev-vdW-DF2's value with shared crowding where it differs. Each cycle has its own list of steps, whose choice can change a carbon-bearing precursor's growth hundreds of times, and decide whether there is any. A full layer can jam, since a step's products need their whole size in it, which can give a false lack of growth. Growth can be very sensitive to those sizes: making one residue 7% smaller cut one cycle's a hundredfold, and giving fragments that differ only in H their own sizes, in place of one, moved some onsets by over 200 K, in several functionals alike. Growth counts as the film's where it's near its composition, the precursor doesn't go on depositing with its residues, and no one foreign solid stays favoured, with over one atom a nm² of its foreign elements on the face, through all the doses (in unlimited growth, the precursor's) of the last cycle, or of most of the last ones where they swing. One usually is after some dose, so a real film may be impure. Growth doesn't count as self-limited where a longer dose of the precursor, or of a co-reactant with Al or Zn, was found to raise the deposit steeply, to several layers. All four functionals put every checked deposition from a halide, a carbonyl or RuO4 too far uphill, by about half of its enthalpy's mean size, so a lack of growth, or etching, may be false even where they agree. This model missed our pass mark against published processes (70% of each outcome right, and temperatures within 50 K, better than guessing their median and 75% in order). So did an earlier version, whose cases guided its changes. It ran at its own doses, on flat faces, and is fitted to no case, but wasn't built blind to any. Growth counted, self-limited or not, at any temperature that the paper tried, unless one foreign solid stayed favoured. The figures are rev-vdW-DF2's. Its new cases are too few for a pass. Of 6 processes that grew the metal, it grew it in 3, but all of those are just old cases with one more dose. In 6 that grew an oxide or a nitride, it grew no metal, but nothing else either. For 7 precursors, its temperatures of decomposition were a mean 219 K from the published ones (42% of the absolute temperature; +162 K with its sign), or 120 K (23%; +40 K) if their carbon can become graphite, against 85 K for guessing their median. Many of the published ones are only upper bounds, and one is disputed. On the old cases, which are no test of the changes, it grew the metal in 19 of the 24 that did (RPBE in 4, and rev-vdW-DF2 in 2 if every adsorbate crowds every other), and wrongly in 3 of the 11 that didn't. It was off by 78 K (16%; +58 K) in 18 lowest reported temperatures of growth, against 47 K for guessing, and by 267 K (50%; +255 K) in 8 of decomposition, or 126 K (24%; +37 K) with graphite, against 86 K. Temperatures outside 50 to 650 °C count as those ends, and without graphite 9 of the 15 precursors didn't decompose below 650 °C. Most of the processes that grew the metal burn the ligands of Ru, Rh or Ir, and none confirms the model's growth from a chloride, or of a silicide or an aluminide. The model also missed our pass mark on published processes for Co, Cu, Ni, Pt, W and four nitrides, with no silicide or aluminide among them. They were listed beforehand, but the model was then changed after runs on closely related cycles, and a few weren't calculated. In rev-vdW-DF2 it grew the metal in 13 of 15 that did (7 if every adsorbate crowds every other, and 4 in RPBE), though two of those were only a Cu precursor's own decomposition. The count stayed at 13 until more of nitrogen's steps were added, which made it 14, but that came after these results had been seen, so the gain is no test. It grew the metal in just 2 of 12 more that had been set aside as poorer tests. It grew a conducting nitride in 2 of 10 that did, and only from 450 °C. Of 28 that gave an oxide, another nitride or nothing, it wrongly grew the conductor in 11 (4 with that crowding), and nothing in 14. With O₂ or O₃ as the only co-reactant, all 12 processes of Co, Cu, Ni and W really gave oxides, but it gave the metal in 7. It was off by a mean 122 K (23% of the absolute temperature; +89 K with its sign) in 11 lowest reported temperatures of growth, most of all on the nitrides, against 79 K for guessing their median. In 11 temperatures of decomposition, many only bounds and none on Cu or Ni, it was off by 264 K (51%; +264 K), or 135 K (26%; +84 K) with graphite, against 66 K. Those figures count as 650 °C the 2 that didn't grow below that, and the 7 that didn't decompose (1 with graphite)."], "members": [{"member": "CH3OH", "note": "None up to 923 K in rev-vdW-DF2, r²SCAN+rVV10 and optB88-vdW. How much of it would form wasn't calculated. In the model all sites are alike, and each fragment and top has the best place that was found, so on this face every site can act as the step's edge, and the terraces have no paths of their own. As the precursor lands, a ligand already lets go of much of its hold on the metal, so its binding includes that, and its first barriers aren't those of the whole molecule. Whether a search finds such a form is partly chance, and can make similar precursors' binding differ by over 2 eV. The precursor's carbon has no sink in the model's main runs, so any that stays shuts the face, and limits the growth by assumption. A lack of deposition by the precursor alone, or a window's upper end, is therefore no sign that it's stable. In the other limit, if its carbon can also become graphite with no barrier, which may be too easy, the precursor alone first goes on depositing at 275 °C in rev-vdW-DF2. Only bare C atoms and chains become graphite, so any other fragments can jam the face, and delay that by over 100 K. Growth counts as self-limited at 225 to 250, 300 and 575 to 650 °C in optB88-vdW; 625 to 650 °C in RPBE, though it's unlimited at a lower temperature. Only thresholds tell the two apart, so it may still rise in step with the dose. ", "RPBE": 473.0}, {"member": "H2", "note": "None up to 923 K in optB88-vdW. Perhaps lower in rev-vdW-DF2, r²SCAN+rVV10 and RPBE. How much of it would form wasn't calculated. At 50 °C rev-vdW-DF2 favours solid C after Ru(PhEt)(chd), by 0.25 eV an atom. The model keeps such atoms on top, for another dose to remove, so a real film may be less pure, or that solid. At 200 °C in r²SCAN+rVV10 the deposit rises in step with the precursor's dose, though the precursor alone deposits almost nothing. That run has only the shared steps, and may crowd the precursor's own O, N or Si differently, so either result may be false. In the model all sites are alike, and each fragment and top has the best place that was found, so on this face every site can act as the step's edge, and the terraces have no paths of their own. As the precursor lands, a ligand already lets go of much of its hold on the metal, so its binding includes that, and its first barriers aren't those of the whole molecule. Whether a search finds such a form is partly chance, and can make similar precursors' binding differ by over 2 eV. The precursor's carbon has no sink in the model's main runs, so any that stays shuts the face, and limits the growth by assumption. A lack of deposition by the precursor alone, or a window's upper end, is therefore no sign that it's stable. In the other limit, if its carbon can also become graphite with no barrier, which may be too easy, the precursor alone first goes on depositing at 275 °C in rev-vdW-DF2. Only bare C atoms and chains become graphite, so any other fragments can jam the face, and delay that by over 100 K. Only thresholds tell the two apart, so it may still rise in step with the dose."}, {"member": "H2O", "note": "The cycles already deposit from 548 K in r²SCAN+rVV10 (solid C), and only the favouring of that solid keeps this from counting. How much of it would form wasn't calculated. At 275 °C rev-vdW-DF2 favours solid RuO2 after H2O, by 0.12 eV an atom. The model keeps such atoms on top, for another dose to remove, so a real film may be less pure, or that solid. At 275 °C in rev-vdW-DF2 the deposit rises in step with the precursor's dose, though the precursor alone deposits almost nothing. That run has only the shared steps, and may crowd the precursor's own O, N or Si differently, so either result may be false. In the model all sites are alike, and each fragment and top has the best place that was found, so on this face every site can act as the step's edge, and the terraces have no paths of their own. As the precursor lands, a ligand already lets go of much of its hold on the metal, so its binding includes that, and its first barriers aren't those of the whole molecule. Whether a search finds such a form is partly chance, and can make similar precursors' binding differ by over 2 eV. The precursor's carbon has no sink in the model's main runs, so any that stays shuts the face, and limits the growth by assumption. A lack of deposition by the precursor alone, or a window's upper end, is therefore no sign that it's stable. In the other limit, if its carbon can also become graphite with no barrier, which may be too easy, the precursor alone first goes on depositing at 275 °C in rev-vdW-DF2. Only bare C atoms and chains become graphite, so any other fragments can jam the face, and delay that by over 100 K. At 300 to 325 °C in r²SCAN+rVV10; 225 °C in optB88-vdW the cycles don't settle, but swing, and their mean is given. Such swings need the model's uniform layer, and may not be real.", "rev-vdW-DF2": 523.0, "RPBE": 448.0}, {"member": "HCOOH", "note": "Perhaps lower in optB88-vdW. How much of it would form wasn't calculated. In the model all sites are alike, and each fragment and top has the best place that was found, so on this face every site can act as the step's edge, and the terraces have no paths of their own. As the precursor lands, a ligand already lets go of much of its hold on the metal, so its binding includes that, and its first barriers aren't those of the whole molecule. Whether a search finds such a form is partly chance, and can make similar precursors' binding differ by over 2 eV. The precursor's carbon has no sink in the model's main runs, so any that stays shuts the face, and limits the growth by assumption. A lack of deposition by the precursor alone, or a window's upper end, is therefore no sign that it's stable. In the other limit, if its carbon can also become graphite with no barrier, which may be too easy, the precursor alone first goes on depositing at 275 °C in rev-vdW-DF2. Only bare C atoms and chains become graphite, so any other fragments can jam the face, and delay that by over 100 K. Growth counts as self-limited at 250 to 275 and 450 °C in rev-vdW-DF2; 200, 300 and 525 to 650 °C in r²SCAN+rVV10, though it's unlimited at a lower temperature. Only thresholds tell the two apart, so it may still rise in step with the dose. At 225 °C in optB88-vdW the cycles don't settle, but swing, and their mean is given. Such swings need the model's uniform layer, and may not be real."}, {"member": "N2H4", "note": "None up to 923 K in optB88-vdW. Perhaps lower in rev-vdW-DF2. With shared crowding, none. How much of it would form wasn't calculated. At 50 °C rev-vdW-DF2 favours solid C after Ru(PhEt)(chd), by 0.27 eV an atom. The model keeps such atoms on top, for another dose to remove, so a real film may be less pure, or that solid. In the model all sites are alike, and each fragment and top has the best place that was found, so on this face every site can act as the step's edge, and the terraces have no paths of their own. As the precursor lands, a ligand already lets go of much of its hold on the metal, so its binding includes that, and its first barriers aren't those of the whole molecule. Whether a search finds such a form is partly chance, and can make similar precursors' binding differ by over 2 eV. The precursor's carbon has no sink in the model's main runs, so any that stays shuts the face, and limits the growth by assumption. A lack of deposition by the precursor alone, or a window's upper end, is therefore no sign that it's stable. In the other limit, if its carbon can also become graphite with no barrier, which may be too easy, the precursor alone first goes on depositing at 275 °C in rev-vdW-DF2. Only bare C atoms and chains become graphite, so any other fragments can jam the face, and delay that by over 100 K. Only thresholds tell the two apart, so it may still rise in step with the dose."}, {"member": "NH3", "note": "None up to 923 K in optB88-vdW. With shared crowding, none. How much of it would form wasn't calculated. In the model all sites are alike, and each fragment and top has the best place that was found, so on this face every site can act as the step's edge, and the terraces have no paths of their own. As the precursor lands, a ligand already lets go of much of its hold on the metal, so its binding includes that, and its first barriers aren't those of the whole molecule. Whether a search finds such a form is partly chance, and can make similar precursors' binding differ by over 2 eV. The precursor's carbon has no sink in the model's main runs, so any that stays shuts the face, and limits the growth by assumption. A lack of deposition by the precursor alone, or a window's upper end, is therefore no sign that it's stable. In the other limit, if its carbon can also become graphite with no barrier, which may be too easy, the precursor alone first goes on depositing at 275 °C in rev-vdW-DF2. Only bare C atoms and chains become graphite, so any other fragments can jam the face, and delay that by over 100 K. Only thresholds tell the two apart, so it may still rise in step with the dose. At 500 °C in r²SCAN+rVV10 the cycles don't settle, but swing, and their mean is given. Such swings need the model's uniform layer, and may not be real.", "RPBE": 423.0}, {"member": "O2", "note": "With shared crowding, none. At 275 °C, in most or all of the last cycles, rev-vdW-DF2 favours solid RuO2 after O2, by 0.70 eV an atom. The model keeps such atoms on top, for another dose to remove, so a real film may be less pure, or that solid. In the model all sites are alike, and each fragment and top has the best place that was found, so on this face every site can act as the step's edge, and the terraces have no paths of their own. As the precursor lands, a ligand already lets go of much of its hold on the metal, so its binding includes that, and its first barriers aren't those of the whole molecule. Whether a search finds such a form is partly chance, and can make similar precursors' binding differ by over 2 eV. The precursor's carbon has no sink in the model's main runs, so any that stays shuts the face, and limits the growth by assumption. A lack of deposition by the precursor alone, or a window's upper end, is therefore no sign that it's stable. In the other limit, if its carbon can also become graphite with no barrier, which may be too easy, the precursor alone first goes on depositing at 275 °C in rev-vdW-DF2. Only bare C atoms and chains become graphite, so any other fragments can jam the face, and delay that by over 100 K. RuO2 or RuO3 leaves as fast as its vapour pressure in the model allows at 550 to 650 °C in rev-vdW-DF2; 600 to 650 °C in r²SCAN+rVV10; 525 to 650 °C in optB88-vdW; 400 to 575 °C in RPBE. That rate is an upper bound, and the pressure can be several powers of ten off, so any etching, onset or end of growth there is unsure. At 275 °C in rev-vdW-DF2; 275 °C in r²SCAN+rVV10; 225 °C in RPBE the cycles don't settle, but swing, and their mean is given. Such swings need the model's uniform layer, and may not be real. Up to 400 °C the film is etched as RuO4 in only some functionals (350 to 400 °C in RPBE), so that may be their error. Near or below the simulated amounts of O*, DFT's layers rebuild the face or react, so their saturation is unsure, and a real face may go on reacting.", "rev-vdW-DF2": 548.0, "r²SCAN+rVV10": 548.0, "RPBE": 473.0}, {"member": "O2 and then H2", "note": "Perhaps lower in r²SCAN+rVV10 and optB88-vdW. With shared crowding, none. The model keeps such atoms on top, for another dose to remove, so a real film may be less pure, or that solid. In the model all sites are alike, and each fragment and top has the best place that was found, so on this face every site can act as the step's edge, and the terraces have no paths of their own. As the precursor lands, a ligand already lets go of much of its hold on the metal, so its binding includes that, and its first barriers aren't those of the whole molecule. Whether a search finds such a form is partly chance, and can make similar precursors' binding differ by over 2 eV. The precursor's carbon has no sink in the model's main runs, so any that stays shuts the face, and limits the growth by assumption. A lack of deposition by the precursor alone, or a window's upper end, is therefore no sign that it's stable. In the other limit, if its carbon can also become graphite with no barrier, which may be too easy, the precursor alone first goes on depositing at 275 °C in rev-vdW-DF2. Only bare C atoms and chains become graphite, so any other fragments can jam the face, and delay that by over 100 K. RuO2 or RuO3 leaves as fast as its vapour pressure in the model allows at 550 to 650 °C in rev-vdW-DF2; 600 to 650 °C in r²SCAN+rVV10; 525 to 650 °C in optB88-vdW; 400 to 575 °C in RPBE. That rate is an upper bound, and the pressure can be several powers of ten off, so any etching, onset or end of growth there is unsure. Only thresholds tell the two apart, so it may still rise in step with the dose. At 200 to 275 °C in rev-vdW-DF2; 225 °C in r²SCAN+rVV10 the cycles don't settle, but swing, and their mean is given. Such swings need the model's uniform layer, and may not be real. Up to 400 °C the film is etched as RuO4 in only some functionals (275 to 400 °C in RPBE), so that may be their error.", "rev-vdW-DF2": 423.0}, {"member": "O3", "note": "With shared crowding, none. At 275 °C, in most or all of the last cycles, rev-vdW-DF2 favours solid RuO2 after O3, by 0.70 eV an atom. The model keeps such atoms on top, for another dose to remove, so a real film may be less pure, or that solid. In the model all sites are alike, and each fragment and top has the best place that was found, so on this face every site can act as the step's edge, and the terraces have no paths of their own. As the precursor lands, a ligand already lets go of much of its hold on the metal, so its binding includes that, and its first barriers aren't those of the whole molecule. Whether a search finds such a form is partly chance, and can make similar precursors' binding differ by over 2 eV. The precursor's carbon has no sink in the model's main runs, so any that stays shuts the face, and limits the growth by assumption. A lack of deposition by the precursor alone, or a window's upper end, is therefore no sign that it's stable. In the other limit, if its carbon can also become graphite with no barrier, which may be too easy, the precursor alone first goes on depositing at 275 °C in rev-vdW-DF2. Only bare C atoms and chains become graphite, so any other fragments can jam the face, and delay that by over 100 K. RuO2 or RuO3 leaves as fast as its vapour pressure in the model allows at 550 to 650 °C in rev-vdW-DF2; 600 to 650 °C in r²SCAN+rVV10; 525 to 650 °C in optB88-vdW; 400 to 600 °C in RPBE. That rate is an upper bound, and the pressure can be several powers of ten off, so any etching, onset or end of growth there is unsure. At 275 °C in rev-vdW-DF2; 275 °C in r²SCAN+rVV10; 225 °C in RPBE the cycles don't settle, but swing, and their mean is given. Such swings need the model's uniform layer, and may not be real. Up to 400 °C the film is etched as RuO4 in only some functionals (350 to 400 °C in RPBE), so that may be their error. Near or below the simulated amounts of O*, DFT's layers rebuild the face or react, so their saturation is unsure, and a real face may go on reacting.", "rev-vdW-DF2": 548.0, "r²SCAN+rVV10": 548.0, "RPBE": 473.0}, {"member": "O3 and then H2", "note": "Perhaps lower in r²SCAN+rVV10 and optB88-vdW. With shared crowding, none. The model keeps such atoms on top, for another dose to remove, so a real film may be less pure, or that solid. In the model all sites are alike, and each fragment and top has the best place that was found, so on this face every site can act as the step's edge, and the terraces have no paths of their own. As the precursor lands, a ligand already lets go of much of its hold on the metal, so its binding includes that, and its first barriers aren't those of the whole molecule. Whether a search finds such a form is partly chance, and can make similar precursors' binding differ by over 2 eV. The precursor's carbon has no sink in the model's main runs, so any that stays shuts the face, and limits the growth by assumption. A lack of deposition by the precursor alone, or a window's upper end, is therefore no sign that it's stable. In the other limit, if its carbon can also become graphite with no barrier, which may be too easy, the precursor alone first goes on depositing at 275 °C in rev-vdW-DF2. Only bare C atoms and chains become graphite, so any other fragments can jam the face, and delay that by over 100 K. RuO2 or RuO3 leaves as fast as its vapour pressure in the model allows at 550 to 650 °C in rev-vdW-DF2; 600 to 650 °C in r²SCAN+rVV10; 525 to 650 °C in optB88-vdW; 400 to 600 °C in RPBE. That rate is an upper bound, and the pressure can be several powers of ten off, so any etching, onset or end of growth there is unsure. Only thresholds tell the two apart, so it may still rise in step with the dose. At 200 to 275 °C in rev-vdW-DF2; 225 °C in r²SCAN+rVV10 the cycles don't settle, but swing, and their mean is given. Such swings need the model's uniform layer, and may not be real. Up to 400 °C the film is etched as RuO4 in only some functionals (275 to 400 °C in RPBE), so that may be their error.", "rev-vdW-DF2": 448.0}]}, {"quantity": "the width of the film's window of self-limited growth up to 400 °C, in K (25 for each temperature in it)", "methods_and_checks": ["Our own mean-field simulations of thermal ALD on one face of the film, every 25 °C from 50 to 650 °C, with rate constants from plane-wave DFT: rev-vdW-DF2's structures and vibrations, and each functional's single points. Doses are 10 Pa of the precursor for 2 s and 100 Pa of each co-reactant for 10 s. optB88-vdW is close kin to rev-vdW-DF2, and RPBE has no dispersion, which can give a molecule a false barrier to landing. The model has only the film's own surface and buries free carbon only where a quantity says so, so it can miss the decomposition that ends a real window. It assumes that by-products never return, so that an uphill cycle can run, that a dose of Si or B limits itself, and that just one layer of a compound film can react in a cycle, and mixes freely. It also assumes that H and a co-reactant's own species don't crowd the precursor's, though in DFT's layers they do. Many windows rest on that, so a note gives rev-vdW-DF2's value with shared crowding where it differs. Each cycle has its own list of steps, whose choice can change a carbon-bearing precursor's growth hundreds of times, and decide whether there is any. A full layer can jam, since a step's products need their whole size in it, which can give a false lack of growth. Growth can be very sensitive to those sizes: making one residue 7% smaller cut one cycle's a hundredfold, and giving fragments that differ only in H their own sizes, in place of one, moved some onsets by over 200 K, in several functionals alike. Growth counts as the film's where it's near its composition, the precursor doesn't go on depositing with its residues, and no one foreign solid stays favoured, with over one atom a nm² of its foreign elements on the face, through all the doses (in unlimited growth, the precursor's) of the last cycle, or of most of the last ones where they swing. One usually is after some dose, so a real film may be impure. Growth doesn't count as self-limited where a longer dose of the precursor, or of a co-reactant with Al or Zn, was found to raise the deposit steeply, to several layers. All four functionals put every checked deposition from a halide, a carbonyl or RuO4 too far uphill, by about half of its enthalpy's mean size, so a lack of growth, or etching, may be false even where they agree. This model missed our pass mark against published processes (70% of each outcome right, and temperatures within 50 K, better than guessing their median and 75% in order). So did an earlier version, whose cases guided its changes. It ran at its own doses, on flat faces, and is fitted to no case, but wasn't built blind to any. Growth counted, self-limited or not, at any temperature that the paper tried, unless one foreign solid stayed favoured. The figures are rev-vdW-DF2's. Its new cases are too few for a pass. Of 6 processes that grew the metal, it grew it in 3, but all of those are just old cases with one more dose. In 6 that grew an oxide or a nitride, it grew no metal, but nothing else either. For 7 precursors, its temperatures of decomposition were a mean 219 K from the published ones (42% of the absolute temperature; +162 K with its sign), or 120 K (23%; +40 K) if their carbon can become graphite, against 85 K for guessing their median. Many of the published ones are only upper bounds, and one is disputed. On the old cases, which are no test of the changes, it grew the metal in 19 of the 24 that did (RPBE in 4, and rev-vdW-DF2 in 2 if every adsorbate crowds every other), and wrongly in 3 of the 11 that didn't. It was off by 78 K (16%; +58 K) in 18 lowest reported temperatures of growth, against 47 K for guessing, and by 267 K (50%; +255 K) in 8 of decomposition, or 126 K (24%; +37 K) with graphite, against 86 K. Temperatures outside 50 to 650 °C count as those ends, and without graphite 9 of the 15 precursors didn't decompose below 650 °C. Most of the processes that grew the metal burn the ligands of Ru, Rh or Ir, and none confirms the model's growth from a chloride, or of a silicide or an aluminide. The model also missed our pass mark on published processes for Co, Cu, Ni, Pt, W and four nitrides, with no silicide or aluminide among them. They were listed beforehand, but the model was then changed after runs on closely related cycles, and a few weren't calculated. In rev-vdW-DF2 it grew the metal in 13 of 15 that did (7 if every adsorbate crowds every other, and 4 in RPBE), though two of those were only a Cu precursor's own decomposition. The count stayed at 13 until more of nitrogen's steps were added, which made it 14, but that came after these results had been seen, so the gain is no test. It grew the metal in just 2 of 12 more that had been set aside as poorer tests. It grew a conducting nitride in 2 of 10 that did, and only from 450 °C. Of 28 that gave an oxide, another nitride or nothing, it wrongly grew the conductor in 11 (4 with that crowding), and nothing in 14. With O₂ or O₃ as the only co-reactant, all 12 processes of Co, Cu, Ni and W really gave oxides, but it gave the metal in 7. It was off by a mean 122 K (23% of the absolute temperature; +89 K with its sign) in 11 lowest reported temperatures of growth, most of all on the nitrides, against 79 K for guessing their median. In 11 temperatures of decomposition, many only bounds and none on Cu or Ni, it was off by 264 K (51%; +264 K), or 135 K (26%; +84 K) with graphite, against 66 K. Those figures count as 650 °C the 2 that didn't grow below that, and the 7 that didn't decompose (1 with graphite)."], "members": [{"member": "CH3OH", "note": "In the model all sites are alike, and each fragment and top has the best place that was found, so on this face every site can act as the step's edge, and the terraces have no paths of their own. As the precursor lands, a ligand already lets go of much of its hold on the metal, so its binding includes that, and its first barriers aren't those of the whole molecule. Whether a search finds such a form is partly chance, and can make similar precursors' binding differ by over 2 eV. The precursor's carbon has no sink in the model's main runs, so any that stays shuts the face, and limits the growth by assumption. A lack of deposition by the precursor alone, or a window's upper end, is therefore no sign that it's stable. In the other limit, if its carbon can also become graphite with no barrier, which may be too easy, the precursor alone first goes on depositing at 275 °C in rev-vdW-DF2. Only bare C atoms and chains become graphite, so any other fragments can jam the face, and delay that by over 100 K. Growth counts as self-limited at 225 to 250, 300 and 575 to 650 °C in optB88-vdW; 625 to 650 °C in RPBE, though it's unlimited at a lower temperature. Only thresholds tell the two apart, so it may still rise in step with the dose. ", "rev-vdW-DF2": 0.0, "optB88-vdW": 0.0, "RPBE": 0.0}, {"member": "H2", "note": "At 50 °C rev-vdW-DF2 favours solid C after Ru(PhEt)(chd), by 0.25 eV an atom. The model keeps such atoms on top, for another dose to remove, so a real film may be less pure, or that solid. At 200 °C in r²SCAN+rVV10 the deposit rises in step with the precursor's dose, though the precursor alone deposits almost nothing. That run has only the shared steps, and may crowd the precursor's own O, N or Si differently, so either result may be false. In the model all sites are alike, and each fragment and top has the best place that was found, so on this face every site can act as the step's edge, and the terraces have no paths of their own. As the precursor lands, a ligand already lets go of much of its hold on the metal, so its binding includes that, and its first barriers aren't those of the whole molecule. Whether a search finds such a form is partly chance, and can make similar precursors' binding differ by over 2 eV. The precursor's carbon has no sink in the model's main runs, so any that stays shuts the face, and limits the growth by assumption. A lack of deposition by the precursor alone, or a window's upper end, is therefore no sign that it's stable. In the other limit, if its carbon can also become graphite with no barrier, which may be too easy, the precursor alone first goes on depositing at 275 °C in rev-vdW-DF2. Only bare C atoms and chains become graphite, so any other fragments can jam the face, and delay that by over 100 K. Only thresholds tell the two apart, so it may still rise in step with the dose.", "rev-vdW-DF2": 25.0, "optB88-vdW": 0.0}, {"member": "H2O", "note": "With shared crowding, 0 K. At 275 °C rev-vdW-DF2 favours solid RuO2 after H2O, by 0.12 eV an atom. The model keeps such atoms on top, for another dose to remove, so a real film may be less pure, or that solid. At 275 °C in rev-vdW-DF2 the deposit rises in step with the precursor's dose, though the precursor alone deposits almost nothing. That run has only the shared steps, and may crowd the precursor's own O, N or Si differently, so either result may be false. In the model all sites are alike, and each fragment and top has the best place that was found, so on this face every site can act as the step's edge, and the terraces have no paths of their own. As the precursor lands, a ligand already lets go of much of its hold on the metal, so its binding includes that, and its first barriers aren't those of the whole molecule. Whether a search finds such a form is partly chance, and can make similar precursors' binding differ by over 2 eV. The precursor's carbon has no sink in the model's main runs, so any that stays shuts the face, and limits the growth by assumption. A lack of deposition by the precursor alone, or a window's upper end, is therefore no sign that it's stable. In the other limit, if its carbon can also become graphite with no barrier, which may be too easy, the precursor alone first goes on depositing at 275 °C in rev-vdW-DF2. Only bare C atoms and chains become graphite, so any other fragments can jam the face, and delay that by over 100 K. At 300 to 325 °C in r²SCAN+rVV10; 225 °C in optB88-vdW the cycles don't settle, but swing, and their mean is given. Such swings need the model's uniform layer, and may not be real.", "rev-vdW-DF2": 25.0, "optB88-vdW": 0.0, "RPBE": 0.0}, {"member": "HCOOH", "note": "With shared crowding, 0 K. The precursor's own deposition leaves 50 K of rev-vdW-DF2's window if its carbon can also become graphite with no barrier. In the model all sites are alike, and each fragment and top has the best place that was found, so on this face every site can act as the step's edge, and the terraces have no paths of their own. As the precursor lands, a ligand already lets go of much of its hold on the metal, so its binding includes that, and its first barriers aren't those of the whole molecule. Whether a search finds such a form is partly chance, and can make similar precursors' binding differ by over 2 eV. The precursor's carbon has no sink in the model's main runs, so any that stays shuts the face, and limits the growth by assumption. A lack of deposition by the precursor alone, or a window's upper end, is therefore no sign that it's stable. In the other limit, if its carbon can also become graphite with no barrier, which may be too easy, the precursor alone first goes on depositing at 275 °C in rev-vdW-DF2. Only bare C atoms and chains become graphite, so any other fragments can jam the face, and delay that by over 100 K. Growth counts as self-limited at 250 to 275 and 450 °C in rev-vdW-DF2; 200, 300 and 525 to 650 °C in r²SCAN+rVV10, though it's unlimited at a lower temperature. Only thresholds tell the two apart, so it may still rise in step with the dose. At 225 °C in optB88-vdW the cycles don't settle, but swing, and their mean is given. Such swings need the model's uniform layer, and may not be real.", "rev-vdW-DF2": 75.0, "optB88-vdW": 50.0, "RPBE": 100.0}, {"member": "N2H4", "note": "With shared crowding, 0 K. At 50 °C rev-vdW-DF2 favours solid C after Ru(PhEt)(chd), by 0.27 eV an atom. The model keeps such atoms on top, for another dose to remove, so a real film may be less pure, or that solid. In the model all sites are alike, and each fragment and top has the best place that was found, so on this face every site can act as the step's edge, and the terraces have no paths of their own. As the precursor lands, a ligand already lets go of much of its hold on the metal, so its binding includes that, and its first barriers aren't those of the whole molecule. Whether a search finds such a form is partly chance, and can make similar precursors' binding differ by over 2 eV. The precursor's carbon has no sink in the model's main runs, so any that stays shuts the face, and limits the growth by assumption. A lack of deposition by the precursor alone, or a window's upper end, is therefore no sign that it's stable. In the other limit, if its carbon can also become graphite with no barrier, which may be too easy, the precursor alone first goes on depositing at 275 °C in rev-vdW-DF2. Only bare C atoms and chains become graphite, so any other fragments can jam the face, and delay that by over 100 K. Only thresholds tell the two apart, so it may still rise in step with the dose.", "rev-vdW-DF2": 25.0, "optB88-vdW": 0.0}, {"member": "NH3", "note": "In the model all sites are alike, and each fragment and top has the best place that was found, so on this face every site can act as the step's edge, and the terraces have no paths of their own. As the precursor lands, a ligand already lets go of much of its hold on the metal, so its binding includes that, and its first barriers aren't those of the whole molecule. Whether a search finds such a form is partly chance, and can make similar precursors' binding differ by over 2 eV. The precursor's carbon has no sink in the model's main runs, so any that stays shuts the face, and limits the growth by assumption. A lack of deposition by the precursor alone, or a window's upper end, is therefore no sign that it's stable. In the other limit, if its carbon can also become graphite with no barrier, which may be too easy, the precursor alone first goes on depositing at 275 °C in rev-vdW-DF2. Only bare C atoms and chains become graphite, so any other fragments can jam the face, and delay that by over 100 K. Only thresholds tell the two apart, so it may still rise in step with the dose. At 500 °C in r²SCAN+rVV10 the cycles don't settle, but swing, and their mean is given. Such swings need the model's uniform layer, and may not be real.", "rev-vdW-DF2": 0.0, "optB88-vdW": 0.0, "RPBE": 50.0}, {"member": "O2", "note": "In the model all sites are alike, and each fragment and top has the best place that was found, so on this face every site can act as the step's edge, and the terraces have no paths of their own. As the precursor lands, a ligand already lets go of much of its hold on the metal, so its binding includes that, and its first barriers aren't those of the whole molecule. Whether a search finds such a form is partly chance, and can make similar precursors' binding differ by over 2 eV. The precursor's carbon has no sink in the model's main runs, so any that stays shuts the face, and limits the growth by assumption. A lack of deposition by the precursor alone, or a window's upper end, is therefore no sign that it's stable. In the other limit, if its carbon can also become graphite with no barrier, which may be too easy, the precursor alone first goes on depositing at 275 °C in rev-vdW-DF2. Only bare C atoms and chains become graphite, so any other fragments can jam the face, and delay that by over 100 K. RuO2 or RuO3 leaves as fast as its vapour pressure in the model allows at 550 to 650 °C in rev-vdW-DF2; 600 to 650 °C in r²SCAN+rVV10; 525 to 650 °C in optB88-vdW; 400 to 575 °C in RPBE. That rate is an upper bound, and the pressure can be several powers of ten off, so any etching, onset or end of growth there is unsure. At 275 °C in rev-vdW-DF2; 275 °C in r²SCAN+rVV10; 225 °C in RPBE the cycles don't settle, but swing, and their mean is given. Such swings need the model's uniform layer, and may not be real. Up to 400 °C the film is etched as RuO4 in only some functionals (350 to 400 °C in RPBE), so that may be their error. Near or below the simulated amounts of O*, DFT's layers rebuild the face or react, so their saturation is unsure, and a real face may go on reacting.", "rev-vdW-DF2": 0.0, "optB88-vdW": 0.0, "RPBE": 0.0}, {"member": "O2 and then H2", "note": "With shared crowding, 0 K. The model keeps such atoms on top, for another dose to remove, so a real film may be less pure, or that solid. In the model all sites are alike, and each fragment and top has the best place that was found, so on this face every site can act as the step's edge, and the terraces have no paths of their own. As the precursor lands, a ligand already lets go of much of its hold on the metal, so its binding includes that, and its first barriers aren't those of the whole molecule. Whether a search finds such a form is partly chance, and can make similar precursors' binding differ by over 2 eV. The precursor's carbon has no sink in the model's main runs, so any that stays shuts the face, and limits the growth by assumption. A lack of deposition by the precursor alone, or a window's upper end, is therefore no sign that it's stable. In the other limit, if its carbon can also become graphite with no barrier, which may be too easy, the precursor alone first goes on depositing at 275 °C in rev-vdW-DF2. Only bare C atoms and chains become graphite, so any other fragments can jam the face, and delay that by over 100 K. RuO2 or RuO3 leaves as fast as its vapour pressure in the model allows at 550 to 650 °C in rev-vdW-DF2; 600 to 650 °C in r²SCAN+rVV10; 525 to 650 °C in optB88-vdW; 400 to 575 °C in RPBE. That rate is an upper bound, and the pressure can be several powers of ten off, so any etching, onset or end of growth there is unsure. Only thresholds tell the two apart, so it may still rise in step with the dose. At 200 to 275 °C in rev-vdW-DF2; 225 °C in r²SCAN+rVV10 the cycles don't settle, but swing, and their mean is given. Such swings need the model's uniform layer, and may not be real. Up to 400 °C the film is etched as RuO4 in only some functionals (275 to 400 °C in RPBE), so that may be their error.", "rev-vdW-DF2": 25.0, "optB88-vdW": 25.0}, {"member": "O3", "note": "In the model all sites are alike, and each fragment and top has the best place that was found, so on this face every site can act as the step's edge, and the terraces have no paths of their own. As the precursor lands, a ligand already lets go of much of its hold on the metal, so its binding includes that, and its first barriers aren't those of the whole molecule. Whether a search finds such a form is partly chance, and can make similar precursors' binding differ by over 2 eV. The precursor's carbon has no sink in the model's main runs, so any that stays shuts the face, and limits the growth by assumption. A lack of deposition by the precursor alone, or a window's upper end, is therefore no sign that it's stable. In the other limit, if its carbon can also become graphite with no barrier, which may be too easy, the precursor alone first goes on depositing at 275 °C in rev-vdW-DF2. Only bare C atoms and chains become graphite, so any other fragments can jam the face, and delay that by over 100 K. RuO2 or RuO3 leaves as fast as its vapour pressure in the model allows at 550 to 650 °C in rev-vdW-DF2; 600 to 650 °C in r²SCAN+rVV10; 525 to 650 °C in optB88-vdW; 400 to 600 °C in RPBE. That rate is an upper bound, and the pressure can be several powers of ten off, so any etching, onset or end of growth there is unsure. At 275 °C in rev-vdW-DF2; 275 °C in r²SCAN+rVV10; 225 °C in RPBE the cycles don't settle, but swing, and their mean is given. Such swings need the model's uniform layer, and may not be real. Up to 400 °C the film is etched as RuO4 in only some functionals (350 to 400 °C in RPBE), so that may be their error. Near or below the simulated amounts of O*, DFT's layers rebuild the face or react, so their saturation is unsure, and a real face may go on reacting.", "rev-vdW-DF2": 0.0, "optB88-vdW": 0.0, "RPBE": 0.0}, {"member": "O3 and then H2", "note": "In the model all sites are alike, and each fragment and top has the best place that was found, so on this face every site can act as the step's edge, and the terraces have no paths of their own. As the precursor lands, a ligand already lets go of much of its hold on the metal, so its binding includes that, and its first barriers aren't those of the whole molecule. Whether a search finds such a form is partly chance, and can make similar precursors' binding differ by over 2 eV. The precursor's carbon has no sink in the model's main runs, so any that stays shuts the face, and limits the growth by assumption. A lack of deposition by the precursor alone, or a window's upper end, is therefore no sign that it's stable. In the other limit, if its carbon can also become graphite with no barrier, which may be too easy, the precursor alone first goes on depositing at 275 °C in rev-vdW-DF2. Only bare C atoms and chains become graphite, so any other fragments can jam the face, and delay that by over 100 K. RuO2 or RuO3 leaves as fast as its vapour pressure in the model allows at 550 to 650 °C in rev-vdW-DF2; 600 to 650 °C in r²SCAN+rVV10; 525 to 650 °C in optB88-vdW; 400 to 600 °C in RPBE. That rate is an upper bound, and the pressure can be several powers of ten off, so any etching, onset or end of growth there is unsure. Only thresholds tell the two apart, so it may still rise in step with the dose. At 200 to 275 °C in rev-vdW-DF2; 225 °C in r²SCAN+rVV10 the cycles don't settle, but swing, and their mean is given. Such swings need the model's uniform layer, and may not be real. Up to 400 °C the film is etched as RuO4 in only some functionals (275 to 400 °C in RPBE), so that may be their error.", "rev-vdW-DF2": 0.0, "optB88-vdW": 25.0}]}]}